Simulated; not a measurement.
{"material": "P4₂/nmc ZrO₂(001) on Fm-3m MnS(100)", "family": "junctions of semiconductors and insulators", "design": {"substrate": "MnS", "film": "ZrO2 P4_2/nmc", "fit": 1}, "method": "One abrupt interface between two stoichiometric slabs in vacuum, at 0 K, with the film strained to the substrate. Indices are on the axes of each space group's standard setting. Each crystal was relaxed beforehand in r²SCAN+rVV10 in VASP. The learned potential PET-MAD ranked its faces and endings, and with D3 chose the arrangement, and but for magnetic metals and some other magnets set the film's thinning and inner displacements and each slab's far face, which DFT holds as they are. r²SCAN+rVV10 in our DFT code (PAW, 480 eV, dipole correction) relaxed up to 6 Å on each side of the interface, and the same atoms of each slab alone, for up to three pairs of endings. The values are those of the pair with the highest work of separation less the cost of its two cuts, which is the potential's less what the bare slabs gain in DFT. Band edges are those of the unstrained bulk crystals in HSE06, plus any spin–orbit shift from r²SCAN in VASP, lined up by the atoms' potentials in each slab's middle, and followed to the interface along any field there.", "check_against_measurements": {"summary": "The valence offsets were compared with published measurements on 103 pairs, whatever face was measured, and the conduction offsets on 40, many of them derived from measured gaps. They were 0.91 and 0.93 eV off (root mean square). Half of the valence offsets were within 0.38 eV, but 19 missed by over 1 eV, and the worst by 3.9 eV. Sorted afterwards, those with a face that is said to be made neutral by a partly filled plane, or with a warning of a field, did no better than predicting no change, and those with a gap of over 6 eV were about 1.2 eV off. The work and the dipole are unchecked. About a fifth of the library was added after this comparison: most of its magnets, ordered alloys and semimetals, every crystal of over 24 atoms, and those with Pr, Nd or a noble gas.", "properties": {"valence offset": {"bar": "missed, with a mean error in a change of 0.92 eV, against a bar of 0.35 and 1.76 for predicting no change", "least_change_taken_as_resolved": "0.95 eV"}, "conduction offset": {"bar": "missed, with a mean error in a change of 0.70 eV, against a bar of 0.35 and 1.42 for predicting no change", "least_change_taken_as_resolved": "0.95 eV"}}}, "known_limit": "Our DFT code often warns that a k-mesh, which is shifted off Γ, lacks the crystal's symmetry. For 107 bulk crystals with that warning, the HSE06 gaps were within 0.1 eV of VASP's. Its effect on the slabs is untested.", "warnings": ["HSE06 can miss a magnet's gap by over 1 eV. It makes those of iron(III)'s and chromium(III)'s oxides too wide, and those of manganese(II)'s compounds too narrow.", "Nothing tests how far the two crystals would react in time, or whether this interface could be grown. Other faces, endings or oxygen contents can give very different values."], "substrate": {"formula": "MnS", "space_group": "Fm-3m", "lattice_lengths_A": [5.145, 5.145, 5.145], "face": "(100)", "cells_in_the_ending": 1, "outer_planes_before_relaxing": "Mn₂S₂, Mn₂S₂ at 2.6 Å", "on_the_relaxed_bare_face": "each element's outermost atom lies at a depth of 0.0 Å for S and 0.2 Å for Mn", "space_group_note": "The group is that without the spins. The cell was relaxed in a magnetic order of lower symmetry.", "hse06_gap_eV": 2.82, "r2scan_rvv10_gap_without_spin_orbit_coupling_eV": 1.64, "spin_orbit_coupling_included": false, "bare_ionisation_energy_eV": 5.33, "bare_electron_affinity_eV": 2.51}, "film": {"formula": "ZrO2", "space_group": "P4_2/nmc", "lattice_lengths_A": [3.596, 3.596, 5.201], "face": "(001)", "cells_in_the_ending": 1, "outer_planes_before_relaxing": "O, Zr at 1.0 Å, O at 2.1 Å, O at 2.6 Å", "on_the_relaxed_bare_face": "each element's outermost atom lies at a depth of 0.0 Å for O and 0.9 Å for Zr", "note": "The lattice lengths are the unstrained crystal's, and the bare levels the strained film's.", "hse06_gap_eV": 5.69, "r2scan_rvv10_gap_without_spin_orbit_coupling_eV": 4.58, "spin_orbit_coupling_included": true, "bare_ionisation_energy_eV": 8.84, "bare_electron_affinity_eV": 3.15}, "fit": "2 cells of ZrO₂(001) on 1 of MnS(100), with [100] along [011], in 26.5 Å² and 70 atoms; the film is strained by +1.4% and +1.0% in the plane and −0.3% along its normal", "values": {"valence_offset_eV": -3.07, "conduction_offset_eV": -0.19, "work_of_separation_J_per_m2": 1.5, "shortest_distance_across_A": 2.04, "interface_dipole_eV": 0.45, "alignment": "staggered (type II), with the lower conduction edge in ZrO₂ and the higher valence edge in MnS"}, "standard_errors": {}, "definitions": {"valence_offset_eV": "The film's valence edge less the substrate's.", "conduction_offset_eV": "The film's conduction edge less the substrate's.", "work_of_separation_J_per_m2": "The energy to part the interface into two relaxed slabs, with the film still strained.", "shortest_distance_across_A": "The shortest distance between an atom of the substrate and one of the film.", "interface_dipole_eV": "How far joining raises the film's levels against the substrate's, from where a common vacuum level puts them."}, "search": ["the learned potential PET-MAD, with D3's dispersion, relaxed 32 placings, and has a work of separation of 1.74 J/m² for this one", "MnS ends, before relaxing and in one cell of its face, in Mn₂S₂, Mn₂S₂ at 2.6 Å", "ZrO₂ ends, before relaxing and in one cell of its face, in O, Zr at 1.0 Å, O at 2.1 Å, O at 2.6 Å", "the potential has no spin, and was given Mg in place of Mn"], "other_endings": [], "bonding": "shortest distance across 2.04 Å (O–Mn, the film's atom first); contacts within 1.17 times their covalent radii and 0.7 Å of both atoms' shortest: O–Mn 7.6 per nm² at 2.04 Å, Zr–S 7.6 per nm² at 3.00 Å", "magnetism": ["bulk MnS is antiferromagnetic, with 4.3 µB on Mn, which came lowest from 3 collinear starts in VASP's r²SCAN before it was relaxed, by 76 meV for each magnetic atom; longer and non-collinear orders weren't tried, and the real crystal's may differ", "in our DFT code's spheres, which differ from VASP's, its magnetic atoms nearest the interface have 3.9 µB on Mn, against 4.3 µB on Mn at the bare face; inside the slab they have 4.3 µB on Mn", "MnS's cells are counted as magnetic ones, and its slab's moments needn't cancel", "with spins started as in the bulk, the joined cell has 0.0 µB, and its parts 0.0"], "moments_of_the_structures_atoms_bohr_magnetons": [4.29, 0.03, -4.29, -0.03, 4.3, -0.01, -4.3, 0.01, 4.29, 0.0, -4.29, -0.0, 4.28, -0.0, -4.28, 0.0, 4.28, -0.0, -4.28, 0.0, 4.3, -0.0, -4.3, 0.0, 3.89, -0.02, -3.89, 0.02, -0.0, 0.0, 0.0, -0.0, -0.0, -0.0, 0.0, -0.0, 0.0, 0.0, -0.0, 0.0, 0.0, 0.0, 0.0, -0.0, 0.0, 0.0, 0.0, 0.01, 0.03, -0.0, 0.0, 0.0, -0.0, -0.0, 0.0, 0.0, -0.0, 0.0, 0.0, -0.0, -0.0, 0.0, -0.0, -0.0, 0.0, -0.0, -0.0, -0.0, -0.01, -0.03], "structure": {"cell_A": [[3.646, 0.0, 0.0], [0.0, 7.261, 0.0], [0.0, 0.0, 48.0]], "symbols": "Mn S Mn S Mn S Mn S Mn S Mn S Mn S Mn S Mn S Mn S Mn S Mn S Mn S Mn S O Zr O O Zr O O Zr O O Zr O O Zr O O Zr O O Zr O O Zr O O Zr O O Zr O O Zr O O Zr O O Zr O O Zr O", "substrate_atoms": 28, "positions_from_the_learned_potential_A": [[3.64, 3.57, 6.72], [1.82, 5.38, 6.53], [3.64, 7.2, 6.72], [1.82, 1.75, 6.53], [1.82, 5.38, 9.15], [3.65, 7.2, 9.23], [1.82, 1.75, 9.15], [3.65, 3.57, 9.23], [0.0, 7.2, 11.81], [1.82, 1.75, 11.81], [0.0, 3.57, 11.81], [1.82, 5.38, 11.81], [1.82, 1.77, 14.38], [0.0, 3.58, 14.38], [1.82, 5.4, 14.38], [0.0, 7.21, 14.38], [0.0, 3.6, 16.95], [1.82, 5.41, 16.95], [-0.0, 7.23, 16.95], [1.82, 1.78, 16.95], [1.82, 5.42, 19.58], [0.0, 7.23, 19.53], [1.82, 1.79, 19.58], [0.0, 3.6, 19.53], [0.0, 7.21, 22.08], [1.83, 1.75, 22.17], [0.0, 3.58, 22.07], [1.83, 5.38, 22.18], [1.97, 1.21, 41.47], [1.97, 6.66, 40.54], [0.15, 6.66, 39.62], [1.98, 1.21, 38.86], [0.15, 1.21, 37.92], [0.17, 6.65, 36.92], [2.0, 1.21, 36.3], [2.0, 6.65, 35.3], [0.18, 6.65, 34.28], [2.0, 1.21, 33.74], [0.18, 1.21, 32.72], [0.18, 6.65, 31.69], [2.0, 1.21, 31.15], [2.0, 6.65, 30.12], [0.18, 6.65, 29.11], [1.99, 1.21, 28.5], [0.18, 1.21, 27.52], [0.05, 6.66, 26.55], [1.82, 1.24, 25.83], [1.83, 6.68, 24.9], [0.0, 7.01, 24.03], [1.97, 4.84, 41.47], [1.97, 3.03, 40.54], [0.15, 3.03, 39.62], [1.98, 4.84, 38.86], [0.15, 4.84, 37.92], [0.17, 3.02, 36.92], [2.0, 4.84, 36.3], [2.0, 3.02, 35.3], [0.18, 3.02, 34.28], [2.0, 4.84, 33.74], [0.18, 4.84, 32.72], [0.18, 3.02, 31.69], [2.0, 4.84, 31.15], [2.0, 3.02, 30.12], [0.18, 3.02, 29.11], [1.99, 4.84, 28.5], [0.18, 4.84, 27.52], [0.05, 3.03, 26.55], [1.82, 4.87, 25.83], [1.82, 3.04, 24.9], [0.0, 3.38, 24.03]], "relaxed_positions_A": [[3.64, 3.57, 6.72], [1.82, 5.38, 6.53], [3.64, 7.2, 6.72], [1.82, 1.75, 6.53], [1.82, 5.38, 9.15], [3.65, 7.2, 9.23], [1.82, 1.75, 9.15], [3.65, 3.57, 9.23], [0.0, 7.2, 11.81], [1.82, 1.75, 11.81], [0.0, 3.57, 11.81], [1.82, 5.38, 11.81], [1.82, 1.77, 14.38], [0.0, 3.58, 14.38], [1.82, 5.4, 14.38], [0.0, 7.21, 14.38], [0.0, 3.6, 16.95], [1.82, 5.41, 16.95], [0.0, 7.23, 16.95], [1.82, 1.78, 16.95], [1.82, 5.39, 19.58], [0.0, 7.21, 19.51], [1.82, 1.76, 19.58], [0.0, 3.58, 19.51], [0.0, 7.26, 22.01], [1.83, 1.75, 22.19], [0.0, 3.63, 22.01], [1.83, 5.38, 22.19], [1.96, 1.22, 41.46], [1.96, 6.66, 40.53], [0.14, 6.67, 39.62], [1.97, 1.22, 38.86], [0.14, 1.21, 37.91], [0.16, 6.66, 36.92], [1.99, 1.21, 36.29], [1.99, 6.66, 35.3], [0.17, 6.66, 34.27], [1.99, 1.21, 33.73], [0.17, 1.21, 32.71], [0.17, 6.66, 31.68], [1.99, 1.21, 31.14], [1.99, 6.66, 30.11], [0.17, 6.65, 29.11], [1.98, 1.21, 28.51], [0.17, 1.23, 27.52], [0.07, 6.67, 26.55], [1.84, 1.25, 25.83], [1.82, 6.69, 24.89], [0.0, 7.0, 24.04], [1.96, 4.85, 41.46], [1.96, 3.03, 40.53], [0.14, 3.04, 39.62], [1.97, 4.85, 38.86], [0.14, 4.84, 37.91], [0.16, 3.03, 36.92], [1.99, 4.84, 36.29], [1.99, 3.03, 35.3], [0.17, 3.03, 34.27], [1.99, 4.84, 33.73], [0.17, 4.84, 32.71], [0.17, 3.03, 31.68], [1.99, 4.84, 31.14], [1.99, 3.03, 30.11], [0.17, 3.02, 29.11], [1.98, 4.84, 28.51], [0.17, 4.86, 27.52], [0.07, 3.04, 26.55], [1.84, 4.88, 25.83], [1.82, 3.06, 24.89], [0.0, 3.37, 24.04]], "largest_force_eV_per_A": 0.03}, "run_times": ["structure search with the learned potential PET-MAD and D3 (70 atoms): 139 s on 16 vCPUs (AMD EPYC).", "r²SCAN+rVV10 potentials and edges of a bulk crystal in our DFT code, 2 runs (4 to 6 atoms): 4 to 8 s each on 16 vCPUs (AMD EPYC).", "HSE06 band edges of a bulk crystal in our DFT code, 2 runs (4 to 6 atoms): 6 to 10 s each on 16 vCPUs (AMD EPYC, Intel Xeon).", "r²SCAN+rVV10 relaxation of a slab in our DFT code, 3 runs (28 to 70 atoms): 46 to 207 s each on 16 vCPUs (AMD EPYC).", "r²SCAN+rVV10 single point of a slab in our DFT code, 3 runs (28 to 70 atoms): 18 to 203 s each on 16 vCPUs (AMD EPYC, Intel Xeon)."]}